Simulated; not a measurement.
{"series": "Adsorption of CHx on hydroxylated α-Al₂O₃(0001), with 15.3 bridging OH per nm²", "what_changes": "the number of H", "about": "These values are gathered from the members' own records, and the series may have further members that aren't given here. A pair of members is compared in the methods that have both. The methods disagree on it if two put it in opposite orders, each by more than any stated margin, and it's otherwise too close to tell if one is within that margin. Signs are counted likewise. A percentage is null where the mean size is within the margin. Agreement between methods doesn't show that they're right.", "quantities": [{"quantity": "adsorption energy, in eV", "methods_and_checks": ["Plane-wave PAW DFT, with one adsorbate in a periodic slab's cell. A learned potential proposed the poses, r²SCAN+rVV10 relaxed the best, and the other functionals took its lowest structure, which they relaxed again on metals and left as it was elsewhere, so another form may be lower in them. Each value is for the lowest structure found in which the adsorbate stays whole, counted from the clean slab and the free adsorbate, and is negative for binding. A member that reacted in every start, or in effect in its lowest structure, is missing. Reactions weren't searched for and no barrier was calculated, so a member with no remark on a lower product may be only metastable too. Members can also differ in their cell, as each one's coverage shows, and unlike surfaces in their slab's thickness and in how fully they're ended."], "members": [{"member": "CH2", "note": "0.7 per nm²; C bonded to the surface's O at 1.56 Å; the search also met a lower product of a reaction, at -3.82 eV in r²SCAN+rVV10; its class is unchecked against measurements", "r²SCAN+rVV10": -1.35, "rev-vdW-DF2": -1.7, "RPBE-D3": -1.51, "HSE06-D3": -1.52, "ωB97M-V": -1.56}, {"member": "CH3", "note": "0.7 per nm²; no bond to the surface; its class is unchecked against measurements", "r²SCAN+rVV10": -0.22, "rev-vdW-DF2": -0.21, "RPBE-D3": -0.25, "HSE06-D3": -0.23, "ωB97M-V": -0.22}, {"member": "CH4", "note": "0.7 per nm²; no bond to the surface; its class is unchecked against measurements", "r²SCAN+rVV10": -0.17, "rev-vdW-DF2": -0.15, "RPBE-D3": -0.2, "HSE06-D3": -0.19, "ωB97M-V": -0.18}], "agreement": {"margin": 0.05, "all methods": {"on_each_member's_sign": {"agree": 3, "disagree": 0}, "on_each_pair's_order": {"agree": 2, "disagree": 0, "too_close_to_tell": 1}}, "rev-vdW-DF2 against r²SCAN+rVV10": {"on_each_member's_sign": {"agree": 3, "disagree": 0}, "on_each_pair's_order": {"agree": 2, "disagree": 0, "too_close_to_tell": 1}, "mean_difference": -0.107, "mean_absolute_difference_as_percent_of_the_mean_size": 21.8, "mean_absolute_difference_in_changes_between_members_as_percent_of_their_mean_size": 31.4}, "RPBE-D3 against r²SCAN+rVV10": {"on_each_member's_sign": {"agree": 3, "disagree": 0}, "on_each_pair's_order": {"agree": 2, "disagree": 0, "too_close_to_tell": 1}, "mean_difference": -0.0733, "mean_absolute_difference_as_percent_of_the_mean_size": 12.6, "mean_absolute_difference_in_changes_between_members_as_percent_of_their_mean_size": 11.0}, "HSE06-D3 against r²SCAN+rVV10": {"on_each_member's_sign": {"agree": 3, "disagree": 0}, "on_each_pair's_order": {"agree": 2, "disagree": 0, "too_close_to_tell": 1}, "mean_difference": -0.0667, "mean_absolute_difference_as_percent_of_the_mean_size": 11.5, "mean_absolute_difference_in_changes_between_members_as_percent_of_their_mean_size": 13.6}, "ωB97M-V against r²SCAN+rVV10": {"on_each_member's_sign": {"agree": 3, "disagree": 0}, "on_each_pair's_order": {"agree": 2, "disagree": 0, "too_close_to_tell": 1}, "mean_difference": -0.0733, "mean_absolute_difference_as_percent_of_the_mean_size": 12.6, "mean_absolute_difference_in_changes_between_members_as_percent_of_their_mean_size": 17.8}}}]}